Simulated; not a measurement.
{"series": "Thermal ALD from MoCl4 and O2", "what_changes": "the film or its face", "about": "These values are gathered from the members' own records, and the series may have further members that aren't given here. A pair of members is compared in the methods that have both. The methods disagree on it if two put it in opposite orders, each by more than any stated margin, and it's otherwise too close to tell if one is within that margin. Signs are counted likewise. A percentage is null where the mean size is within the margin. Agreement between methods doesn't show that they're right.", "quantities": [{"quantity": "the width of the film's window of self-limited growth up to 400 °C, in K (25 for each temperature in it)", "methods_and_checks": ["Our own mean-field simulations of thermal ALD on one face of the film, every 25 °C from 50 to 650 °C, with rate constants from plane-wave DFT: rev-vdW-DF2's structures and vibrations, and each functional's single points. Doses are 10 Pa of the precursor for 2 s and 100 Pa of each co-reactant for 10 s. optB88-vdW is close kin to rev-vdW-DF2, and RPBE has no dispersion, which can give a molecule a false barrier to landing. The model has only the film's own surface and buries free carbon only where a quantity says so, so it can miss the decomposition that ends a real window. It assumes that by-products never return, so that an uphill cycle can run, that a dose of Si or B limits itself, and that just one layer of a compound film can react in a cycle, and mixes freely. It also assumes that H and a co-reactant's own species don't crowd the precursor's, though in DFT's layers they do. Many windows rest on that, so a note gives rev-vdW-DF2's value with shared crowding where it differs. Each cycle has its own list of steps, whose choice can change a carbon-bearing precursor's growth hundreds of times, and decide whether there is any. A full layer can jam, since a step's products need their whole size in it, which can give a false lack of growth. Growth can be very sensitive to those sizes: making one residue 7% smaller cut one cycle's a hundredfold, and giving fragments that differ only in H their own sizes, in place of one, moved some onsets by over 200 K, in several functionals alike. Growth counts as the film's where it's near its composition, the precursor doesn't go on depositing with its residues, and no one foreign solid stays favoured, with over one atom a nm² of its foreign elements on the face, through all the doses (in unlimited growth, the precursor's) of the last cycle, or of most of the last ones where they swing. One usually is after some dose, so a real film may be impure. Growth doesn't count as self-limited where a longer dose of the precursor, or of a co-reactant with Al or Zn, was found to raise the deposit steeply, to several layers. All four functionals put every checked deposition from a halide, a carbonyl or RuO4 too far uphill, by about half of its enthalpy's mean size, so a lack of growth, or etching, may be false even where they agree. This model missed our pass mark against published processes (70% of each outcome right, and temperatures within 50 K, better than guessing their median and 75% in order). So did an earlier version, whose cases guided its changes. It ran at its own doses, on flat faces, and is fitted to no case, but wasn't built blind to any. Growth counted, self-limited or not, at any temperature that the paper tried, unless one foreign solid stayed favoured. The figures are rev-vdW-DF2's. Its new cases are too few for a pass. Of 6 processes that grew the metal, it grew it in 3, but all of those are just old cases with one more dose. In 6 that grew an oxide or a nitride, it grew no metal, but nothing else either. For 7 precursors, its temperatures of decomposition were a mean 219 K from the published ones (42% of the absolute temperature; +162 K with its sign), or 120 K (23%; +40 K) if their carbon can become graphite, against 85 K for guessing their median. Many of the published ones are only upper bounds, and one is disputed. On the old cases, which are no test of the changes, it grew the metal in 19 of the 24 that did (RPBE in 4, and rev-vdW-DF2 in 2 if every adsorbate crowds every other), and wrongly in 3 of the 11 that didn't. It was off by 78 K (16%; +58 K) in 18 lowest reported temperatures of growth, against 47 K for guessing, and by 267 K (50%; +255 K) in 8 of decomposition, or 126 K (24%; +37 K) with graphite, against 86 K. Temperatures outside 50 to 650 °C count as those ends, and without graphite 9 of the 15 precursors didn't decompose below 650 °C. Most of the processes that grew the metal burn the ligands of Ru, Rh or Ir, and none confirms the model's growth from a chloride, or of a silicide or an aluminide. The model also missed our pass mark on published processes for Co, Cu, Ni, Pt, W and four nitrides, with no silicide or aluminide among them. They were listed beforehand, but the model was then changed after runs on closely related cycles, and a few weren't calculated. In rev-vdW-DF2 it grew the metal in 13 of 15 that did (7 if every adsorbate crowds every other, and 4 in RPBE), though two of those were only a Cu precursor's own decomposition. The count stayed at 13 until more of nitrogen's steps were added, which made it 14, but that came after these results had been seen, so the gain is no test. It grew the metal in just 2 of 12 more that had been set aside as poorer tests. It grew a conducting nitride in 2 of 10 that did, and only from 450 °C. Of 28 that gave an oxide, another nitride or nothing, it wrongly grew the conductor in 11 (4 with that crowding), and nothing in 14. With O₂ or O₃ as the only co-reactant, all 12 processes of Co, Cu, Ni and W really gave oxides, but it gave the metal in 7. It was off by a mean 122 K (23% of the absolute temperature; +89 K with its sign) in 11 lowest reported temperatures of growth, most of all on the nitrides, against 79 K for guessing their median. In 11 temperatures of decomposition, many only bounds and none on Cu or Ni, it was off by 264 K (51%; +264 K), or 135 K (26%; +84 K) with graphite, against 66 K. Those figures count as 650 °C the 2 that didn't grow below that, and the 7 that didn't decompose (1 with graphite)."], "members": [{"member": "Mo(110)", "note": "Near or below the simulated amounts of O*, DFT's layers rebuild the face or react, so their saturation is unsure, and a real face may go on reacting.", "rev-vdW-DF2": 0.0, "r²SCAN+rVV10": 0.0, "optB88-vdW": 0.0, "RPBE": 0.0}, {"member": "Mo(111)", "note": "MoO3 leaves as fast as its vapour pressure in the model allows at 650 °C in rev-vdW-DF2; 350 °C in RPBE. That rate is an upper bound, and the pressure can be several powers of ten off, so any etching, onset or end of growth there is unsure. Up to 400 °C the film is etched as MoO3 in only some functionals (350 °C in RPBE), so that may be their error. At 350 °C that gas's vapour pressure is about 1e-16 Pa in rev-vdW-DF2, 1e-20 Pa in r²SCAN+rVV10, 1e-17 Pa in optB88-vdW and 1e-5 Pa in RPBE. Near or below the simulated amounts of O*, DFT's layers rebuild the face or react, so their saturation is unsure, and a real face may go on reacting.", "rev-vdW-DF2": 0.0, "r²SCAN+rVV10": 0.0, "optB88-vdW": 0.0, "RPBE": 0.0}, {"member": "Mo(321)", "note": "In the model all sites are alike, and each fragment and top has the best place that was found, so on this face every site can act as the step's edge, and the terraces have no paths of their own. Near or below the simulated amounts of O*, DFT's layers rebuild the face or react, so their saturation is unsure, and a real face may go on reacting.", "rev-vdW-DF2": 0.0, "r²SCAN+rVV10": 0.0, "optB88-vdW": 0.0, "RPBE": 0.0}], "agreement": {"margin": 25.0, "all methods but RPBE": {"on_each_member's_sign": {"agree": 0, "disagree": 0, "too_close_to_tell": 3}, "on_each_pair's_order": {"agree": 0, "disagree": 0, "too_close_to_tell": 3}}, "all methods": {"on_each_member's_sign": {"agree": 0, "disagree": 0, "too_close_to_tell": 3}, "on_each_pair's_order": {"agree": 0, "disagree": 0, "too_close_to_tell": 3}}, "r²SCAN+rVV10 against rev-vdW-DF2": {"on_each_member's_sign": {"agree": 0, "disagree": 0, "too_close_to_tell": 3}, "on_each_pair's_order": {"agree": 0, "disagree": 0, "too_close_to_tell": 3}, "mean_difference": 0.0, "mean_absolute_difference_as_percent_of_the_mean_size": null, "mean_absolute_difference_in_changes_between_members_as_percent_of_their_mean_size": null}, "optB88-vdW against rev-vdW-DF2": {"on_each_member's_sign": {"agree": 0, "disagree": 0, "too_close_to_tell": 3}, "on_each_pair's_order": {"agree": 0, "disagree": 0, "too_close_to_tell": 3}, "mean_difference": 0.0, "mean_absolute_difference_as_percent_of_the_mean_size": null, "mean_absolute_difference_in_changes_between_members_as_percent_of_their_mean_size": null}, "RPBE against rev-vdW-DF2": {"on_each_member's_sign": {"agree": 0, "disagree": 0, "too_close_to_tell": 3}, "on_each_pair's_order": {"agree": 0, "disagree": 0, "too_close_to_tell": 3}, "mean_difference": 0.0, "mean_absolute_difference_as_percent_of_the_mean_size": null, "mean_absolute_difference_in_changes_between_members_as_percent_of_their_mean_size": null}}}]}